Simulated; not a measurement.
{"series": "Reactions of Ta((CH3)3CN)(N(CH3)2)3 in the gas: abstraction at C–H", "what_changes": "the other molecule", "about": "These values are gathered from the members' own records, and the series may have further members that aren't given here. A pair of members is compared in the methods that have both. The methods disagree on it if two put it in opposite orders, each by more than any stated margin, and it's otherwise too close to tell if one is within that margin. Signs are counted likewise. A percentage is null where the mean size is within the margin. Agreement between methods doesn't show that they're right.", "quantities": [{"quantity": "the reaction's enthalpy at 298 K, in kJ/mol", "methods_and_checks": ["Single points in def2-TZVPD in PySCF, on ωB97X-D3(BJ) structures (or in a few cases ωB97X-V's) that the learned potential OrbMol-v2 proposed, with harmonic thermal terms. Each is one reaction of free molecules in the gas, which was listed by rule, and the pair may react faster in another way. Against measurements on small molecules, ωB97M-V missed three of our five marks. Its reaction enthalpies are off by 7 kJ/mol on average (8%) in 27 cases with no transition metal, which passed, and by 20 (24%) in 14 with one, which missed. Its 16 rates of abstraction are off threefold on average, which passed. Its 12 other rates are off twentyfold, and their changes between like cases by 106%, which missed. The worst are its only two of transition metals: Ti(NMe2)4 with NH3 is ten million times too slow, for no known reason, and Fe(CO)4 with H2, which changes spin, 20,000 times too fast. Its 20 activation energies are off by 7 kJ/mol (42%), which missed. In that order CCSD(T), which lacks that Ti case, is off by 6%, 16%, elevenfold, eightfold and 21%. Four more cases have no calculated rate. Nearly all the rates are of silanes and germanes, and none is of Mo, W, Ru, Rh or Ir, nor of an exchange between centres, a silylation, an addition to an oxo or a transfer of O."], "members": [{"member": "Ta((CH3)3CN)(N(CH3)2)3 + CH3 → Ta((CH3)3CN)(CH3NCH2)(N(CH3)2)2 + CH4", "ωB97M-V": -65.7, "PW6B95-D3(BJ)": -71.9, "PBE0-D3(BJ)": -65.8, "r²SCAN-D4": -63.8}, {"member": "Ta((CH3)3CN)(N(CH3)2)3 + CH3 → Ta(CH3C(CH2)(CH3)N)(N(CH3)2)3 + CH4", "ωB97M-V": -8.3, "PW6B95-D3(BJ)": -12.9, "PBE0-D3(BJ)": -11.8, "r²SCAN-D4": -12.2}, {"member": "Ta((CH3)3CN)(N(CH3)2)3 + H → Ta((CH3)3CN)(CH3NCH2)(N(CH3)2)2 + H2", "ωB97M-V": -58.1, "PW6B95-D3(BJ)": -63.7, "PBE0-D3(BJ)": -54.7, "r²SCAN-D4": -72.6}, {"member": "Ta((CH3)3CN)(N(CH3)2)3 + H → Ta(CH3C(CH2)(CH3)N)(N(CH3)2)3 + H2", "ωB97M-V": -0.7, "PW6B95-D3(BJ)": -4.7, "PBE0-D3(BJ)": -0.7, "r²SCAN-D4": -21.0}, {"member": "Ta((CH3)3CN)(N(CH3)2)3 + OH → Ta((CH3)3CN)(CH3NCH2)(N(CH3)2)2 + H2O", "ωB97M-V": -116.6, "PW6B95-D3(BJ)": -119.1, "PBE0-D3(BJ)": -117.6, "r²SCAN-D4": -122.3}, {"member": "Ta((CH3)3CN)(N(CH3)2)3 + OH → Ta(CH3C(CH2)(CH3)N)(N(CH3)2)3 + H2O", "note": "Its own record has doubts.", "ωB97M-V": -59.2, "PW6B95-D3(BJ)": -60.1, "PBE0-D3(BJ)": -63.6, "r²SCAN-D4": -70.6}], "agreement": {"margin": 4.0, "all methods": {"on_each_member's_sign": {"agree": 5, "disagree": 0, "too_close_to_tell": 1}, "on_each_pair's_order": {"agree": 11, "disagree": 3, "too_close_to_tell": 1}}, "PW6B95-D3(BJ) against ωB97M-V": {"on_each_member's_sign": {"agree": 5, "disagree": 0, "too_close_to_tell": 1}, "on_each_pair's_order": {"agree": 14, "disagree": 0, "too_close_to_tell": 1}, "mean_difference": -3.97, "mean_absolute_difference_as_percent_of_the_mean_size": 7.7, "mean_absolute_difference_in_changes_between_members_as_percent_of_their_mean_size": 4.8}, "PBE0-D3(BJ) against ωB97M-V": {"on_each_member's_sign": {"agree": 5, "disagree": 0, "too_close_to_tell": 1}, "on_each_pair's_order": {"agree": 13, "disagree": 0, "too_close_to_tell": 2}, "mean_difference": -0.933, "mean_absolute_difference_as_percent_of_the_mean_size": 4.0, "mean_absolute_difference_in_changes_between_members_as_percent_of_their_mean_size": 6.7}, "r²SCAN-D4 against ωB97M-V": {"on_each_member's_sign": {"agree": 5, "disagree": 0, "too_close_to_tell": 1}, "on_each_pair's_order": {"agree": 11, "disagree": 3, "too_close_to_tell": 1}, "mean_difference": -8.98, "mean_absolute_difference_as_percent_of_the_mean_size": 18.7, "mean_absolute_difference_in_changes_between_members_as_percent_of_their_mean_size": 19.7}}}, {"quantity": "the enthalpy of the fastest path's highest saddle over the free reactants at 298 K, in kJ/mol", "methods_and_checks": ["Single points in def2-TZVPD in PySCF, on ωB97X-D3(BJ) structures (or in a few cases ωB97X-V's) that the learned potential OrbMol-v2 proposed, with harmonic thermal terms. Each is one reaction of free molecules in the gas, which was listed by rule, and the pair may react faster in another way. Against measurements on small molecules, ωB97M-V missed three of our five marks. Its reaction enthalpies are off by 7 kJ/mol on average (8%) in 27 cases with no transition metal, which passed, and by 20 (24%) in 14 with one, which missed. Its 16 rates of abstraction are off threefold on average, which passed. Its 12 other rates are off twentyfold, and their changes between like cases by 106%, which missed. The worst are its only two of transition metals: Ti(NMe2)4 with NH3 is ten million times too slow, for no known reason, and Fe(CO)4 with H2, which changes spin, 20,000 times too fast. Its 20 activation energies are off by 7 kJ/mol (42%), which missed. In that order CCSD(T), which lacks that Ti case, is off by 6%, 16%, elevenfold, eightfold and 21%. Four more cases have no calculated rate. Nearly all the rates are of silanes and germanes, and none is of Mo, W, Ru, Rh or Ir, nor of an exchange between centres, a silylation, an addition to an oxo or a transfer of O."], "members": [{"member": "Ta((CH3)3CN)(N(CH3)2)3 + CH3 → Ta((CH3)3CN)(CH3NCH2)(N(CH3)2)2 + CH4", "ωB97M-V": 34.5, "PW6B95-D3(BJ)": 22.0, "PBE0-D3(BJ)": 17.9, "r²SCAN-D4": 17.3}, {"member": "Ta((CH3)3CN)(N(CH3)2)3 + CH3 → Ta(CH3C(CH2)(CH3)N)(N(CH3)2)3 + CH4", "ωB97M-V": 53.3, "PW6B95-D3(BJ)": 44.3, "PBE0-D3(BJ)": 39.2, "r²SCAN-D4": 39.3}, {"member": "Ta((CH3)3CN)(N(CH3)2)3 + H → Ta((CH3)3CN)(CH3NCH2)(N(CH3)2)2 + H2", "ωB97M-V": 15.5, "PW6B95-D3(BJ)": 5.1, "PBE0-D3(BJ)": -0.1, "r²SCAN-D4": -17.5}, {"member": "Ta((CH3)3CN)(N(CH3)2)3 + H → Ta(CH3C(CH2)(CH3)N)(N(CH3)2)3 + H2", "ωB97M-V": 41.2, "PW6B95-D3(BJ)": 32.9, "PBE0-D3(BJ)": 27.4, "r²SCAN-D4": 8.6}, {"member": "Ta((CH3)3CN)(N(CH3)2)3 + OH → Ta(CH3C(CH2)(CH3)N)(N(CH3)2)3 + H2O", "note": "Its own record has doubts.", "ωB97M-V": -10.2, "PW6B95-D3(BJ)": -18.2, "PBE0-D3(BJ)": -25.2, "r²SCAN-D4": -38.6}], "agreement": {"margin": 4.0, "all methods": {"on_each_member's_sign": {"agree": 4, "disagree": 1}, "on_each_pair's_order": {"agree": 9, "disagree": 1}}, "PW6B95-D3(BJ) against ωB97M-V": {"on_each_member's_sign": {"agree": 5, "disagree": 0}, "on_each_pair's_order": {"agree": 10, "disagree": 0}, "mean_difference": -9.64, "mean_absolute_difference_as_percent_of_the_mean_size": 31.2, "mean_absolute_difference_in_changes_between_members_as_percent_of_their_mean_size": 7.3}, "PBE0-D3(BJ) against ωB97M-V": {"on_each_member's_sign": {"agree": 4, "disagree": 0, "too_close_to_tell": 1}, "on_each_pair's_order": {"agree": 10, "disagree": 0}, "mean_difference": -15.0, "mean_absolute_difference_as_percent_of_the_mean_size": 48.5, "mean_absolute_difference_in_changes_between_members_as_percent_of_their_mean_size": 4.6}, "r²SCAN-D4 against ωB97M-V": {"on_each_member's_sign": {"agree": 4, "disagree": 1}, "on_each_pair's_order": {"agree": 9, "disagree": 1}, "mean_difference": -25.0, "mean_absolute_difference_as_percent_of_the_mean_size": 80.9, "mean_absolute_difference_in_changes_between_members_as_percent_of_their_mean_size": 35.0}}}]}